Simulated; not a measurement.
{"property": "nucleation of a metal on a surface: a small cluster, flat against heaped", "metal": "Re", "atoms": 3, "substrate": "bare AlN(10-10)", "series": ["Re clusters on bare AlN(10-10), by the number of atoms", "Clusters of 3 atoms on bare AlN(10-10), by the metal", "Clusters of 3 Re atoms, by the substrate"], "slab": "The slab was cut from the bulk crystal, with 4 bilayers and a bare, relaxed back. The lowest 2 are held. Its cell has 96 atoms.", "method": "Plane-wave PAW DFT, with a dipole correction, a 2×2 k-mesh and 0.03 eV of Gaussian smearing, from which the energies are extrapolated to none. r²SCAN+rVV10 (cutoff 510 eV) chose the structures. PBEsol (510 eV) and rev-vdW-DF2 (510 eV) relaxed those again wherever they give a value, with no wider search. All are on r²SCAN+rVV10's lattice. In the DFT code each final energy had a search for lower electronic states with collinear spins, which doesn't try every magnetic order. There is no spin–orbit, zero-point or thermal term, and no vibrations were calculated. The free atom is in each method's lowest state, which needn't be the real atom's.", "search": "The learned potentials PET-MAD-S v1.6.0 and PET-OMat-S v1.0.0 (with D3) and a third one relaxed 370 random, grown and altered starts, and any that split or came within 4.3 Å of its periodic image was dropped. r²SCAN+rVV10 at 450 eV on a 1×1 k-mesh shifted off Γ began to relax 16 of their low structures, and went on with 4, of which 2 had the full settings. A potential also chose some of the relaxations' steps, but every structure here ends on DFT's own forces (at most 0.06 eV/Å, or 0.08 in the other relaxed methods). In PBEsol and rev-vdW-DF2 the lone adatom is a lower one, at another site or spin than the one that is printed, from a separate search for its diffusion in the same cell. The clusters had no such search, so that is left out of the agreement on the binding's sign.", "definitions": "A cluster is heaped if an atom sits on top of others, or stands over 1.2 Å above one and clearly further from the slab, so an upright one counts. Any other is called flat, and can be tilted, puckered or even three-dimensional. Either may be a saddle. One under which a bond of the slab has parted counts apart, as reacted. Reactions, alloying and defects weren't searched for. But for their difference, the energies are of the lower of flat and heaped, and a positive binding is a gain.", "known_errors": "This method missed our own marks against measurements. In r²SCAN+rVV10, dimers' binding on metals had a median error of 47% (0.09 eV; always guessing the measured median gives 34%), too strong in 6 of 14, with the right sign in 10 of 11 changes over 0.1 eV. Lone atoms' binding, nearly all on metals, had a median error of 26% (0.53 eV; always guessing the measured median gives 15%), too strong in 21 of 26, with the right sign in 48 of 62 changes over 0.1 eV. Whether the flat cluster of six is the lower gave the observed wetting in 50 of 59 pairs, and wrongly said 'wets' in 9 and 'does not wet' in 0, while guessing that metals alone are wetted gets 50. No nitride, silica or passivated face was among these. A search of twice the effort from another seed, on 25 random pairs of this sort, ended over 0.1 eV lower for 8 of 129 structures and as much higher for 1 (by at most 1.2 eV, or 11% of that one's binding against free atoms). It found 6 forms that the first hadn't, and missed 3. With a denser mesh (and a metal one layer thicker) or a wider sheet, the binding per atom of 12 clusters of four against free atoms moved by at most 0.09 eV (2%). Heaped less flat moved by at most 0.11 eV (10% of its mean size), but for one case whose new search missed the lowest heap, by 2.0 eV.", "doubts": ["Some of these results are doubtful; see the notes after them."], "energies_eV": {"heaped less flat, for the whole cluster (positive if flat is lower)": {"r²SCAN+rVV10": 0.58, "rev-vdW-DF2": 0.52}, "binding per atom, against lone adatoms": {"r²SCAN+rVV10": 2.0, "PBEsol": 2.06, "rev-vdW-DF2": 2.06}, "binding of the last atom, against a lone adatom": {"r²SCAN+rVV10": 2.67, "PBEsol": 2.68, "rev-vdW-DF2": 2.62}, "energy per atom over the bulk metal": {"r²SCAN+rVV10": 3.23, "PBEsol": 3.32, "rev-vdW-DF2": 3.13}, "binding per atom, against free atoms": {"r²SCAN+rVV10": 4.73, "PBEsol": 5.46, "rev-vdW-DF2": 4.96}}, "agreement_on_the_sign": {"heaped less flat, for the whole cluster (positive if flat is lower)": "all 2 methods agree"}, "changes_of_form": ["In PBEsol the heaped cluster became flat."], "structures_in_r²SCAN+rVV10": {"surface_cell_ang": [[10.56, 0.0], [-4.69, 8.77]], "flat": {"shape": "planar", "raised_atoms": 0, "distances_between_neighbours_ang": [2.29, 2.29, 2.34], "each_atom's_nearest_in_the_slab_ang": ["N 1.95", "N 1.95", "Al 2.71, Al 2.71"], "heights_over_the_clean_slab's_highest_atom_but_H_ang": [1.87, 1.87, 2.35], "largest_move_of_a_slab_atom_but_H_ang": 0.36, "bader_charge_e": -0.37, "atoms'_Hirshfeld_moments_muB": [0.8, 0.8, -0.5], "moment_of_the_cell_muB": 1.0, "highest_filled_and_lowest_empty_level_on_the_mesh_from_the_vacuum_eV": [-4.8, -3.9], "binding_within_the_cluster_lifted_off_and_frozen_eV": 6.58, "binding_of_that_frozen_cluster_to_the_slab_eV": 7.6, "distance_to_its_periodic_image_ang": 8.1, "atoms_from_its_middle_ang": ["Re 0.73 1.11 -0.16", "Re -1.33 0.01 -0.16", "Re 0.60 -1.12 0.32"], "nearest_slab_atoms_ang": ["N -1.67 -0.21 -2.07", "N 1.10 1.27 -2.07", "Al -0.68 -1.89 -1.95", "Al 1.95 -0.49 -1.95", "Al -0.58 1.08 -2.91", "N 0.88 -1.65 -2.95", "Al 2.22 2.55 -2.85", "Al -3.36 -0.43 -2.85"]}, "heaped": {"shape": "planar", "raised_atoms": 1, "distances_between_neighbours_ang": [2.29, 2.29, 2.47], "each_atom's_nearest_in_the_slab_ang": ["N 2.08", "N 2.08", "Al 3.32"], "heights_over_the_clean_slab's_highest_atom_but_H_ang": [1.75, 1.75, 2.97], "largest_move_of_a_slab_atom_but_H_ang": 0.28, "bader_charge_e": -0.3, "atoms'_Hirshfeld_moments_muB": [1.1, 1.1, -1.4], "moment_of_the_cell_muB": 1.0, "highest_filled_and_lowest_empty_level_on_the_mesh_from_the_vacuum_eV": [-4.17, -3.16], "binding_within_the_cluster_lifted_off_and_frozen_eV": 6.49, "binding_of_that_frozen_cluster_to_the_slab_eV": 7.12, "distance_to_its_periodic_image_ang": 8.5, "atoms_from_its_middle_ang": ["Re 1.32 0.14 -0.41", "Re -0.85 -1.02 -0.41", "Re -0.47 0.88 0.81"], "nearest_slab_atoms_ang": ["N -0.58 -2.23 -2.07", "N 2.17 -0.76 -2.07", "Al 0.64 2.01 -2.10", "Al -2.03 0.59 -2.10", "Al 0.46 -0.86 -2.97", "Al -2.29 -2.40 -2.95", "Al 3.27 0.56 -2.95", "N -0.41 0.77 -3.10"]}}, "lone_adatom": {"binding_against_the_free_atom_eV": {"r²SCAN+rVV10": 2.72, "PBEsol": 3.41, "rev-vdW-DF2": 2.89}, "in_r²SCAN+rVV10": {"each_atom's_nearest_in_the_slab_ang": ["N 2.00"], "heights_over_the_clean_slab's_highest_atom_but_H_ang": [1.56], "largest_move_of_a_slab_atom_but_H_ang": 0.32, "bader_charge_e": -0.24, "atoms'_Hirshfeld_moments_muB": [2.8], "moment_of_the_cell_muB": 3.0, "highest_filled_and_lowest_empty_level_on_the_mesh_from_the_vacuum_eV": [-4.33, -3.11]}}, "free_atom's_unpaired_electrons": {"r²SCAN+rVV10": 5.0, "PBEsol": 5.0, "rev-vdW-DF2": 5.0, "HSE06+D3(BJ)": 5.0}, "bulk_metal_cohesive_energy_eV": {"r²SCAN+rVV10": 7.96, "PBEsol": 8.79, "rev-vdW-DF2": 8.08}, "clean_slab_in_r²SCAN+rVV10": {"band_edges_from_the_vacuum_on_a_2x2_mesh_through_Gamma_eV": [-5.83, -2.68]}, "other_runs": "Those of the lone adatom, the clean slab and the other references are in this pair's record of two atoms, and each smaller cluster's in its own.", "notes_on_the_results": {"doubts": ["The program questioned the state or energy of the heaped cluster of 2 in HSE06+D3(BJ) (dispersion_reference_change)."]}, "run_times": ["relaxations with a learned potential, and not DFT, 4 runs (99 atoms): 1 to 9 s each on one shared H100.", "search for a cluster's structures on the learned potential PET-MAD-S v1.6.0 (99 atoms): 546 s on 8 vCPUs (AMD EPYC).", "search for a cluster's structures on the learned potential PET-OMat-S v1.0.0 (99 atoms): 487 s on 8 vCPUs (AMD EPYC).", "r²SCAN+rVV10 points of a first look at a cluster, in the DFT code, 12 runs (99 atoms): 13 to 20 s each on one H100.", "r²SCAN+rVV10 points of a first look at a cluster (first steps chosen on PET-MAD-S v1.6.0, corrected to them), in the DFT code, 3 runs (99 atoms): 24 to 29 s each on one H100.", "r²SCAN+rVV10 points of a first look at a cluster (first steps chosen on PET-OMat-S v1.0.0, corrected to them), in the DFT code (99 atoms): 25 s on one H100.", "r²SCAN+rVV10 points that relax a cluster (first steps chosen on PET-OMat-S v1.0.0, corrected to them), in the DFT code (99 atoms): 23 s on one H100.", "r²SCAN+rVV10 points that relax a cluster, in the DFT code, 2 runs (99 atoms): 15 to 18 s each on one H100.", "r²SCAN+rVV10 points that relax a cluster (first steps chosen on PET-MAD-S v1.6.0, corrected to them), in the DFT code (99 atoms): 28 s on one H100.", "r²SCAN+rVV10 points that relax a cluster, with the search for lower states, in the DFT code, 2 runs (99 atoms): 21 to 27 s each on one H100.", "PBEsol points that relax a cluster, with the search for lower states, in the DFT code, 2 runs (99 atoms): 18 to 41 s each on one H100.", "rev-vdW-DF2 points that relax a cluster, with the search for lower states, in the DFT code, 2 runs (99 atoms): 25 to 43 s each on one H100.", "r²SCAN+rVV10 single points of a cluster lifted off its slab, with the search for lower states, in the DFT code, 2 runs (3 atoms): 19 to 21 s each on one H100."]}